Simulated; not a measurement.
{"formula": "Mg4B6O12S", "space_group": "I-43m", "property": "elastic stiffness", "method": {"name": "r²SCAN, from the stresses under strains of about 1% with the atoms relaxed, at 0 K", "program": "dft", "known_error": "In our tests of r²SCAN on semiconductors and insulators without moments, the bulk modulus was typically 6% from the measured one (167 crystals), and the shear modulus 4%, mostly too high (57)."}, "notes": ["The constants are the independent ones, in Voigt's notation.", "The first three moduli are a polycrystal's, as Hill's means of Reuss's and Voigt's bounds, and they give the sound speeds and the Debye temperature. The hydrostatic bulk modulus is a single crystal's, in the limit of zero pressure. The minimum conductivity is Cahill's estimate of what vibrations alone would carry in the same solid fully disordered, at high temperature, and isn't the crystal's.", "An elastically stable crystal can still have unstable vibrations.", "The remaining notes are on the crystal's structure and ground state.", "The gap in r²SCAN is typically 20 to 30% too narrow, by our tests."], "values": {"bulk_modulus_GPa": 176, "shear_modulus_GPa": 78.9, "young_modulus_GPa": 206, "poisson_ratio": 0.3, "elastically_stable": true, "elastic_constants_GPa": {"C11": 267, "C12": 130, "C44": 86.9}, "density_g_per_cm3": 2.83, "hydrostatic_bulk_modulus_GPa": 176, "bulk_modulus_bounds_GPa": [176, 176], "shear_modulus_bounds_GPa": [78.4, 79.5], "universal_anisotropy_index": 0.07, "bulk_over_shear_modulus": 2.23, "young_moduli_along_x_y_z_GPa": [182, 182, 182], "linear_compressibilities_along_x_y_z_per_TPa": [1.9, 1.9, 1.9], "longitudinal_sound_speed_km_per_s": 9.97, "transverse_sound_speed_km_per_s": 5.28, "mean_sound_speed_km_per_s": 5.9, "debye_temperature_K": 820, "minimum_lattice_thermal_conductivity_W_per_m_K": 2.5}, "structure": {"cell": {"a": 7.682}, "sites": [["Mg", "8c", 0.1803, 0.1803, 0.1803], ["B", "12d", 0.25, 0.5, 0], ["O", "24g", 0.1451, 0.1451, 0.4303], ["S", "2a", 0, 0, 0]], "relaxed_in": "r²SCAN", "starting_structure": "a guess, made by putting other elements into another crystal's structure, and relaxing or resizing it with learned potentials"}, "ground_state": {"method": "r²SCAN", "program": "dft", "energy_above_hull_meV_per_atom": 0, "magnetic_order": "none"}, "run_times": {"this_property": ["r²SCAN relaxation in a fixed cell for the elastic constants, 3 runs (23 atoms, 5×5×5 k-mesh): from 7 s (2 steps) to 20 s (5 steps) on 16 vCPUs (AMD EPYC), summing to 46 s."]}}